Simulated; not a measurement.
{"title": "S dissolved in NbAl₃, between its sites and at its vacancies", "series": ["Light impurities in NbAl₃, at Al vacancies", "Light impurities in NbAl₃, at Nb vacancies", "Light impurities in NbAl₃, between the sites", "S in intermetallic compounds, at vacancies", "S in intermetallic compounds, between the sites"], "method": "Plane-wave PAW DFT in VASP 6.6.1, in a neutral periodic cell of the ideal crystal, of fixed size, with no spin–orbit coupling. The supercells have no spin, though PBEsol tested the guest's main structures for a moment. The learned potentials PET-OMat-S 1.0 and PET-MAD-S 1.6 proposed structures and shaped the optimiser's steps, and give none of the values. r²SCAN relaxed them with quicker settings: a coarse 2×2×2 k-mesh, a smearing of 0.2 eV, a cutoff of 400 eV, and softer PAW datasets, some with fewer semicore shells. Those also gave the guest's force constants, by central differences with the host held still. Its final energies are single points at 500 eV, with the recommended or harder datasets, on a 5×5×4 mesh in the coarse mesh's density (Harris's energy), extrapolated from a smearing of 0.1 eV to none. For those each structure was given any symmetry that it had within 0.1 Å, and stretched to those datasets' lattice, which was relaxed at 800 eV. r²SCAN+rVV10, PBEsol and RPBE gave single points at those structures on the coarse mesh, stretched to each one's own lattice (for r²SCAN+rVV10 only to first order, by the pressure), and take r²SCAN's correction for the mesh and its force constants. Each relaxed its own gases and elements.", "search": "Each potential relaxed the guest from starts all over the crystal and within 2.8 Å of each vacancy, and shook the lowest forms. Forms with a neighbour of another element in the vacancy, and the guest at that neighbour's site, were also sought. r²SCAN screened the unlike low ones by single points, and relaxed the likeliest. A lower form can be missed, and the guest meets no other defect or guest. Twenty random cases were searched again, harder and from another seed but with the same potentials. They gave no lower interstitial, and one trap that was 0.04 eV lower. ", "definitions": "A solution energy is that of putting one guest atom in the crystal, in the lowest form found, and is positive where that costs energy. It's static unless it has the zero-point energies, of the guest and the gas alone. At a vacancy the guest may take the empty site or lie beside it, and the removed atom joins its own pure element (face-centred cubic Al; body-centred cubic Nb), so those energies are lower in a crystal that is poor in that element, and the sites are not for one equilibrium. A binding energy is that gained when an interstitial guest meets a vacancy that is already there. A solubility is the guests per host atom in equilibrium with 1 bar of each named gas, for an ideal gas and guests that don't meet. Above about −2 it only says how far the guest's activity must fall for the solution to be dilute, and any compound that the guest forms with the host would cap it. Values at a temperature count the guest's own harmonic vibrations and its equivalent places, but not the host's vibrations, expansion, melting or changes of phase, which can be worth a decade or two. A relaxation volume is the defect's swelling of the crystal at a fixed shape: the rise in the cell's pressure times its volume, over the bulk modulus for an even scaling of the perfect crystal. A free crystal's can differ much where the crystal is anisotropic or its atoms shift under pressure, and a small one even in sign. The strain energy is roughly what the even swelling would release, and hasn't been taken off.", "known_errors": "We found no sound measurement for this sort of guest and host, so these values are unchecked. In tests, a still finer mesh moved solution and binding energies by up to 0.07 eV (6%) in eight cases, harder datasets at 600 eV by up to 0.04 eV (1%) in six, and a self-consistent density moved five solution energies by up to 0.03 eV (1%). Seventeen metals' vacancies were within 3% of a second program's. The fine mesh's own correction can be 0.6 eV (20 to 60%), so the other methods, which borrow it, aren't wholly independent. The cell's size wasn't tested. Relaxation volumes come from the coarse mesh, and were up to 12% off for five interstitials, and probably about 20% for copper's vacancy, though one doubtful test gave 50%.", "host": {"name": "NbAl₃", "structure": "TiAl₃ type", "space_group": "I4/mmm (139)", "r²SCAN lattice constants, Å": [3.831, 3.831, 8.57], "r²SCAN bulk modulus, under a uniform stretch with no relaxation, GPa": 137, "supercell": "108 sites, about 12 Å or more from their images", "formation energy, eV per atom": {"r²SCAN": -0.48, "r²SCAN+rVV10": -0.48, "PBEsol": -0.42, "RPBE": -0.42}, "r²SCAN mean Bader charges, e": {"Nb": -0.7, "Al": 0.23}}, "forms": {"as an interstitial": {"solution energy, eV": {"from S₂ gas": {"static": {"r²SCAN": 3.25, "r²SCAN+rVV10": 3.11, "PBEsol": 2.64, "RPBE": 3.17}, "with zero-point energies": {"r²SCAN": 3.31, "r²SCAN+rVV10": 3.16, "PBEsol": 2.7, "RPBE": 3.23}}, "from H₂S, leaving H₂": {"static": {"r²SCAN": 4.07, "r²SCAN+rVV10": 3.92, "PBEsol": 3.61, "RPBE": 3.94}, "with zero-point energies": {"r²SCAN": 4.01, "r²SCAN+rVV10": 3.87, "PBEsol": 3.55, "RPBE": 3.89}}}, "agreement": "r²SCAN, r²SCAN+rVV10, PBEsol and RPBE put the static solution energy from S₂ gas from 2.64 to 3.25 eV, a spread of 19% of r²SCAN's value.", "log₁₀ of the solubility in this form": {"under S₂": {"100 °C": {"r²SCAN": -49.8, "r²SCAN+rVV10": -47.8, "PBEsol": -41.5, "RPBE": -48.7}, "400 °C": {"r²SCAN": -29.9, "r²SCAN+rVV10": -28.8, "PBEsol": -25.3, "RPBE": -29.3}, "800 °C": {"r²SCAN": -20.7, "r²SCAN+rVV10": -20.0, "PBEsol": -17.8, "RPBE": -20.3}}, "under H₂S and H₂": {"100 °C": {"r²SCAN": -57.7, "r²SCAN+rVV10": -55.7, "PBEsol": -51.4, "RPBE": -56.0}, "400 °C": {"r²SCAN": -33.3, "r²SCAN+rVV10": -32.2, "PBEsol": -29.8, "RPBE": -32.4}, "800 °C": {"r²SCAN": -21.8, "r²SCAN+rVV10": -21.1, "PBEsol": -19.7, "RPBE": -21.3}}}, "r²SCAN's lowest form": {"form": "The guest lies 1.39 Å from the nearest site, which is one of Al.", "guest's nearest atoms' distances, Å": {"Al": [2.06, 2.26, 2.26], "Nb": [2.32, 2.32]}, "guest's Bader charge, e": -2.1, "guest's Bader volume, Å³": 19.5, "quanta of the guest's vibrations, meV": [38, 59, 62], "relaxation volume, Å³": 25.9, "strain energy of the fixed cell, eV": 0.17, "atoms around the guest (x y z from it, Å)": "Al 0.00 0.00 -2.06; Al 0.00 -1.98 1.08; Al 0.00 1.98 1.08; Nb 2.16 0.00 0.85; Nb -2.16 0.00 0.85; Al 0.00 0.00 3.00; Al 1.97 -1.93 -1.42; Al 1.97 1.93 -1.42; Al -1.97 -1.93 -1.42; Al -1.97 1.93 -1.42"}}, "at the Al vacancy": {"site": "Al has 2 kinds of site, and its lowest vacancy found is on the Wyckoff site 2b with or without the guest.", "lone vacancy's formation energy, eV": {"r²SCAN": 2.44, "r²SCAN+rVV10": 2.51, "PBEsol": 2.31, "RPBE": 2.07}, "solution energy, with the making of the vacancy, eV": {"from S₂ gas": {"static": {"r²SCAN": 1.25, "r²SCAN+rVV10": 1.04, "PBEsol": 0.68, "RPBE": 1.41}, "with zero-point energies": {"r²SCAN": 1.26, "r²SCAN+rVV10": 1.06, "PBEsol": 0.7, "RPBE": 1.43}}, "from H₂S, leaving H₂": {"static": {"r²SCAN": 2.06, "r²SCAN+rVV10": 1.85, "PBEsol": 1.65, "RPBE": 2.18}, "with zero-point energies": {"r²SCAN": 1.97, "r²SCAN+rVV10": 1.76, "PBEsol": 1.55, "RPBE": 2.09}}}, "binding energy, eV": {"static": {"r²SCAN": 4.45, "r²SCAN+rVV10": 4.58, "PBEsol": 4.27, "RPBE": 3.84}, "with zero-point energies": {"r²SCAN": 4.49, "r²SCAN+rVV10": 4.62, "PBEsol": 4.31, "RPBE": 3.88}}, "agreement": "r²SCAN, r²SCAN+rVV10, PBEsol and RPBE put the static binding energy from 3.84 to 4.58 eV, a spread of 17% of r²SCAN's value.", "log₁₀ of the vacancies per host atom that would trap half of the guests": {"100 °C": {"r²SCAN": -61.5, "r²SCAN+rVV10": -63.1, "PBEsol": -59.0, "RPBE": -53.1}, "400 °C": {"r²SCAN": -34.6, "r²SCAN+rVV10": -35.5, "PBEsol": -33.2, "RPBE": -30.0}, "800 °C": {"r²SCAN": -22.1, "r²SCAN+rVV10": -22.7, "PBEsol": -21.3, "RPBE": -19.2}}, "in r²SCAN": {"form": "The guest is on a site of Al, 0.28 Å from its centre.", "guest's nearest atoms' distances, Å": {"Nb": [2.64, 2.64, 2.64, 2.64], "Al": [2.72, 2.72, 2.72, 2.72, 3.13, 3.13, 3.13, 3.13]}, "guest's Bader charge, e": -1.44, "guest's Bader volume, Å³": 19.3, "quanta of the guest's vibrations, meV": [19, 30, 30], "relaxation volume, Å³": -1.3, "strain energy of the fixed cell, eV": 0.0, "atoms around the guest (x y z from it, Å)": "Nb 1.86 1.86 0.29; Nb 1.86 -1.86 0.29; Nb -1.86 1.86 0.29; Nb -1.86 -1.86 0.29; Al 1.92 0.00 -1.93; Al 0.00 -1.92 -1.93; Al 0.00 1.92 -1.93; Al -1.92 0.00 -1.93; Al 0.00 1.92 2.48; Al 0.00 -1.92 2.48; Al -1.92 0.00 2.48; Al 1.92 0.00 2.48"}}, "at the Nb vacancy": {"lone vacancy's formation energy, eV": {"r²SCAN": 2.8, "r²SCAN+rVV10": 2.84, "PBEsol": 2.49, "RPBE": 2.37}, "solution energy, with the making of the vacancy, eV": {"from S₂ gas": {"static": {"r²SCAN": 1.86, "r²SCAN+rVV10": 1.69, "PBEsol": 1.12, "RPBE": 1.67}, "with zero-point energies": {"r²SCAN": 1.89, "r²SCAN+rVV10": 1.71, "PBEsol": 1.14, "RPBE": 1.7}}, "from H₂S, leaving H₂": {"static": {"r²SCAN": 2.68, "r²SCAN+rVV10": 2.5, "PBEsol": 2.08, "RPBE": 2.44}, "with zero-point energies": {"r²SCAN": 2.59, "r²SCAN+rVV10": 2.42, "PBEsol": 2.0, "RPBE": 2.36}}}, "binding energy, eV": {"static": {"r²SCAN": 4.19, "r²SCAN+rVV10": 4.27, "PBEsol": 4.02, "RPBE": 3.87}, "with zero-point energies": {"r²SCAN": 4.22, "r²SCAN+rVV10": 4.29, "PBEsol": 4.05, "RPBE": 3.9}}, "agreement": "r²SCAN, r²SCAN+rVV10, PBEsol and RPBE put the static binding energy from 3.87 to 4.27 eV, a spread of 10% of r²SCAN's value.", "log₁₀ of the vacancies per host atom that would trap half of the guests": {"100 °C": {"r²SCAN": -57.6, "r²SCAN+rVV10": -58.6, "PBEsol": -55.2, "RPBE": -53.2}, "400 °C": {"r²SCAN": -32.3, "r²SCAN+rVV10": -32.8, "PBEsol": -31.0, "RPBE": -29.9}, "800 °C": {"r²SCAN": -20.6, "r²SCAN+rVV10": -20.9, "PBEsol": -19.7, "RPBE": -19.0}}, "in r²SCAN": {"form": "The guest lies 1.01 Å from the nearest site, which is one of Nb. Site with no atom of its own within 0.7 Å: Nb (1.0 Å from the guest).", "guest's nearest atoms' distances, Å": {"Al": [2.36, 2.36, 2.36, 2.36, 2.84, 2.84, 2.84, 2.84]}, "guest's Bader charge, e": -2.1, "guest's Bader volume, Å³": 23.3, "quanta of the guest's vibrations, meV": [32, 32, 38], "relaxation volume, Å³": 6.4, "strain energy of the fixed cell, eV": 0.01, "atoms around the guest (x y z from it, Å)": "Al -2.04 0.00 1.20; Al 2.04 0.00 1.20; Al 0.00 -2.04 1.20; Al 0.00 2.04 1.20; Al -1.87 -1.87 -1.04; Al -1.87 1.87 -1.04; Al 1.87 -1.87 -1.04; Al 1.87 1.87 -1.04; Al 0.00 0.00 3.32"}}}, "run_times": ["a perfect crystal, relaxed in r²SCAN in VASP, 4 runs (1 to 4 atoms): 50 to 892 s each on 32 vCPUs (AMD EPYC).", "a perfect crystal, relaxed in PBEsol in VASP, 3 runs (1 to 4 atoms): 27 to 309 s each on 32 vCPUs (AMD EPYC).", "a perfect crystal, relaxed in RPBE in VASP, 3 runs (1 to 4 atoms): 27 to 471 s each on 32 vCPUs (AMD EPYC, Intel Xeon).", "a perfect crystal, relaxed in r²SCAN+rVV10 in VASP, 3 runs (1 to 4 atoms): 52 to 593 s each on 32 vCPUs (AMD EPYC).", "a reference gas, relaxed in r²SCAN in VASP, with its vibrations, 3 runs (2 to 3 atoms): 197 to 384 s each on 16 vCPUs (AMD EPYC).", "a reference gas, relaxed in PBEsol in VASP, with its vibrations, 3 runs (2 to 3 atoms): 159 to 232 s each on 16 vCPUs (AMD EPYC).", "a reference gas, relaxed in RPBE in VASP, with its vibrations, 3 runs (2 to 3 atoms): 90 to 222 s each on 16 vCPUs (AMD EPYC, Intel Xeon).", "a reference gas, relaxed in r²SCAN+rVV10 in VASP, with its vibrations, 3 runs (2 to 3 atoms): 550 to 1,131 s each on 16 vCPUs (AMD EPYC, Intel Xeon).", "single points in r²SCAN and r²SCAN+rVV10 in VASP, with Bader charges by critic2, and r²SCAN's levels on the fine mesh, 10 runs (107 to 109 atoms): 1,783 to 8,588 s each on 32 vCPUs (AMD EPYC, Intel Xeon).", "a PBEsol single point in VASP, on the coarse mesh, 10 runs (107 to 109 atoms): 289 to 976 s each on 16 vCPUs (AMD EPYC, Intel Xeon).", "a RPBE single point in VASP, on the coarse mesh, 10 runs (107 to 109 atoms): 448 to 1,146 s each on 16 vCPUs (AMD EPYC, Intel Xeon).", "a search for forms and paths with the learned potential PET-OMat-S 1.0, which only proposes structures (109 atoms): 676 s on 8 vCPUs (Intel Xeon).", "a search for forms and paths with the learned potential PET-MAD-S 1.6, which only proposes structures (109 atoms): 1,191 s on 8 vCPUs (AMD EPYC).", "the choice of the next runs, with any further paths from the learned potential PET-OMat-S 1.0, 8 runs: 2 to 344 s each on 4 vCPUs (AMD EPYC, Intel Xeon).", "a r²SCAN single point in VASP, to screen a proposed structure, 29 runs (107 to 109 atoms): 408 to 1,842 s each on 16 vCPUs (AMD EPYC, Intel Xeon).", "a r²SCAN relaxation in VASP, with the guest's force constants, 4 runs (108 to 109 atoms): 1,602 to 2,741 s each on 32 vCPUs (AMD EPYC, Intel Xeon).", "a r²SCAN search for a saddle in VASP, with the guest's force constants and a descent to its ends, 6 runs (109 atoms): 4,359 to 7,873 s each on 32 vCPUs (AMD EPYC, Intel Xeon).", "a r²SCAN search for a saddle in VASP, from an elastic band, with the guest's force constants and a descent to its ends (109 atoms): 5,144 s on 32 vCPUs (AMD EPYC).", "PBEsol single points in VASP, with and without spin, 4 runs (108 to 109 atoms): 1,008 to 1,547 s each on 16 vCPUs (AMD EPYC, Intel Xeon).", "a search for single sites' forms with the learned potential PET-MAD-S 1.6, which only proposes structures, 2 runs (107 atoms): 282 to 383 s each on 4 vCPUs (Intel Xeon).", "a search for single sites' forms with the learned potential PET-OMat-S 1.0, which only proposes structures, 2 runs (107 atoms): 157 to 212 s each on 4 vCPUs (Intel Xeon).", "a r²SCAN relaxation in VASP, 2 runs (107 atoms): 784 to 1,530 s each on 32 vCPUs (AMD EPYC, Intel Xeon).", "a search for the guest's forms at a vacancy with the learned potential PET-OMat-S 1.0, which only proposes structures, 4 runs (108 atoms): 82 to 137 s each on 8 vCPUs (Intel Xeon).", "a search for the guest's forms at a vacancy with the learned potential PET-MAD-S 1.6, which only proposes structures, 2 runs (108 atoms): 178 to 324 s each on 8 vCPUs (AMD EPYC, Intel Xeon)."]}